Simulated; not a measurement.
{"formula": "Ca3GaSb3", "space_group": "Pnma", "property": "Bader charges", "method": {"name": "r²SCAN+rVV10, with Bader's analysis of the density", "program": "our DFT code", "known_error": "In our tests on over 100 crystals, our DFT code's and VASP's mean charges of an element differed by 0.01 e in the median, and by about 0.3 e at most, in perchlorates, where our DFT code's match a calculation with all the electrons."}, "notes": ["Sites are numbered by element in the order of the structure's list, and are given only where an element's atoms differ by 0.05 e or more.", "A Bader charge is not an oxidation state: in a salt it's usually smaller, and in an alloy it also counts how the atoms share the space.", "Our own script averages the atoms' charges, and gives any maximum of the density on a bond between two like atoms of a non-metal or metalloid to those atoms.", "Electrons between the atoms, as in an electride, count as an atom's unless the density has a maximum there.", "The values leave out spin–orbit coupling.", "The remaining notes are on the crystal's structure and ground state.", "The ground state's band edges weren't searched for again with spin–orbit coupling, so its gap with that may be too wide. The ground state's two gaps alone don't show whether spin–orbit coupling has inverted the bands."], "caution": "The crystal's structure or ground state is in some doubt; see the notes after the results.", "values": {"mean_charges_e": {"Ca": 1.41, "Ga": 0.18, "Sb": -1.47}, "charges_of_unlike_sites_e": {"Sb1": -1.32, "Sb2": -1.56, "Sb3": -1.52}, "mean_basin_volumes_Å3": {"Ca": 15.2, "Ga": 20.1, "Sb": 46.1}}, "structure": {"cell": {"a": 12.807, "b": 4.47, "c": 14.249}, "sites": [["Ca", "4c", 0.0574, 0.25, 0.1121], ["Ca", "4c", 0.2738, 0.25, 0.2763], ["Ca", "4c", 0.3511, 0.25, 0.9942], ["Ga", "4c", 0.0699, 0.25, 0.7038], ["Sb", "4c", 0.0401, 0.25, 0.3492], ["Sb", "4c", 0.1161, 0.25, 0.8913], ["Sb", "4c", 0.2574, 0.25, 0.616]], "relaxed_in": "r²SCAN+rVV10", "starting_structure": "a guess, made by putting other elements into another crystal's structure, and relaxing or resizing it with learned potentials"}, "ground_state": {"method": "r²SCAN+rVV10", "program": "our DFT code", "energy_above_hull_meV_per_atom": 2, "magnetic_order": "none"}, "notes_on_the_results": {"notes": ["The remaining notes are on the crystal's structure and ground state.", "The ground state's bands, in r²SCAN+rVV10, touch or overlap only slightly, and that functional can close a real gap."]}, "run_times": {"this_property": ["Our DFT code, r²SCAN+rVV10 single point with Bader charges (28 atoms, 126 k-points): 52 s on 16 vCPUs (AMD EPYC)."]}}